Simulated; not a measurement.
{"material": "P6₃/mmc Zr(0001) on P-3m1 La₂O₃(0001)", "family": "metals on semiconductors and insulators", "design": {"substrate": "La2O3", "film": "Zr", "fit": 1}, "method": "One abrupt interface between two stoichiometric slabs in vacuum, at 0 K, with the film strained to the substrate. Indices are on the axes of each space group's standard setting. Each crystal was relaxed beforehand in r²SCAN+rVV10 in VASP. The learned potential PET-MAD ranked its faces and endings, and with D3 chose the arrangement, and but for magnetic metals and some other magnets set the film's thinning and inner displacements and each slab's far face, which DFT holds as they are. r²SCAN+rVV10 in our DFT code (PAW, 480 eV, dipole correction) relaxed up to 6 Å on each side of the interface, and the same atoms of each slab alone, for up to three pairs of endings. The values are those of the pair with the highest work of separation less the cost of its two cuts, which is the potential's less what the bare slabs gain in DFT. Band edges are those of the unstrained bulk crystals in HSE06, plus any spin–orbit shift from r²SCAN in VASP, lined up by the atoms' potentials in each slab's middle, and followed to the interface along any field there.", "check_against_measurements": {"summary": "The barriers were compared with published measurements on 249 pairs, whatever face was measured and with a pair's two barriers related by its measured gap, and were 0.45 eV off for electrons and 0.53 for holes (root mean square), with the largest misses on wide gaps. Their differences between two substrates under one metal beat predicting none, though for electrons only narrowly without the gaps of over 5 eV, but those between two metals on one substrate didn't: they were 0.44 eV off against 0.38, though 70% of those measured at 0.2 eV or more had the right sign. The works were compared with those of 62 pairs, mostly from liquid drops on ceramics or glass and then raised by 28% (the median by which the solid metals' calculated surface energies exceed their liquids' measured surface tensions), and were 0.76 J/m² too high on average, most of all on nitrides, SiC and diamond, and their differences were worse than predicting none (1.04 against 0.54 J/m²). The dipole is unchecked. Where two metals' barriers were calculated to differ by 0.65 eV or more, the measured difference was typically a third of that, so a ranking of metals is the calculation's, and may not hold in real contacts. The 25 electron barriers that were calculated at 0.6 eV or less, with 1.5 eV or more for holes, were 0.5 eV too low on average. About a fifth of the library was added after this comparison: most of its magnets, ordered alloys and semimetals, every crystal of over 24 atoms, and those with Pr, Nd or a noble gas. Eleven electron barriers with those metals, seven of them Cr's, were then 0.77 eV off, or 0.43 without Cr on BN, which was 2.2 eV too low. Three more were stopped unfinished.", "properties": {"electron barrier": {"bar": "missed, with an error in a change of substrate of 0.63 eV, against a bar of 0.40 and 1.31 for predicting no change", "least_change_taken_as_resolved": "0.65 eV"}, "hole barrier": {"bar": "missed, with an error in a change of substrate of 0.80 eV, against a bar of 0.40 and 1.71 for predicting no change", "least_change_taken_as_resolved": "0.8 eV"}}, "failed": {"a barrier's change between two metals on one substrate": "an error of 0.44 eV, against a bar of 0.40 and 0.38 for predicting no change", "work of separation": "an error in a change of 1.04 J/m², against a bar of 0.45 and 0.54 for predicting no change"}}, "known_limit": "Against measurements of liquid metals on crystals with a gap, this method's works of separation did worse than predicting no change. They are those of ideal, clean faces, and can be many times the measured ones, above all on diamond, SiC and nitrides.", "warnings": ["Nothing tests how far the two crystals would react in time, or whether this interface could be grown. Other faces, endings or oxygen contents can give very different values."], "caution": "Some of these results are doubtful; see the notes after them.", "substrate": {"formula": "La2O3", "space_group": "P-3m1", "lattice_lengths_A": [3.924, 3.924, 6.077], "face": "(0001)", "cells_in_the_ending": 1, "outer_planes_before_relaxing": "O, La at 0.7 Å, O at 2.1 Å", "on_the_relaxed_bare_face": "each element's outermost atom lies at a depth of 0.0 Å for O and 0.6 Å for La", "hse06_gap_eV": 5.27, "r2scan_rvv10_gap_without_spin_orbit_coupling_eV": 4.18, "spin_orbit_coupling_included": true, "bare_ionisation_energy_eV": 6.37, "bare_electron_affinity_eV": 1.09}, "film": {"formula": "Zr", "space_group": "P6_3/mmc", "lattice_lengths_A": [3.236, 3.236, 5.14], "face": "(0001)", "cells_in_the_ending": 1, "outer_planes_before_relaxing": "Zr, Zr at 2.6 Å", "note": "The lattice lengths are the unstrained crystal's, and the bare levels the strained film's.", "bare_work_function_eV": 4.37}, "fit": "13 cells of Zr(0001) on 9 of La₂O₃(0001), with [2-750] along [11-20], in 120.0 Å² and 200 atoms; the film is strained by +0.9% and +0.9% in the plane and −0.5% along its normal", "values": {"electron_barrier_eV": 1.04, "hole_barrier_eV": 4.23, "work_of_separation_J_per_m2": 1.65, "shortest_distance_across_A": 2.15, "interface_dipole_eV": 2.24}, "standard_errors": {}, "definitions": {"electron_barrier_eV": "The substrate's conduction edge less the Fermi level.", "hole_barrier_eV": "The Fermi level less the substrate's valence edge.", "work_of_separation_J_per_m2": "The energy to part the interface into two relaxed slabs, with the film still strained.", "shortest_distance_across_A": "The shortest distance between an atom of the substrate and one of the film.", "interface_dipole_eV": "How far joining raises the film's levels against the substrate's, from where a common vacuum level puts them."}, "search": ["the learned potential PET-MAD, with D3's dispersion, relaxed 32 placings, and has a work of separation of 2.04 J/m² for this one", "La₂O₃ ends, before relaxing and in one cell of its face, in O, La at 0.7 Å, O at 2.1 Å", "Zr ends, before relaxing and in one cell of its face, in Zr, Zr at 2.6 Å"], "other_endings": [], "bonding": "shortest distance across 2.15 Å (Zr–O, the film's atom first); contacts within 1.17 times their covalent radii and 0.7 Å of both atoms' shortest: Zr–O 16.7 per nm² at 2.15–2.62 Å", "structure": {"cell_A": [[11.772, 0.0, 0.0], [-5.886, 10.195, 0.0], [0.0, 0.0, 43.2]], "symbols": "O La O La O O La O La O O La O La O O La O La O O La O La O O La O La O O La O La O O La O La O O La O La O O La O La O O La O La O O La O La O O La O La O O La O La O O La O La O O La O La O O La O La O O La O La O O La O La O O La O La O O La O La O O La O La O O La O La O O La O La O O La O La O O La O La O O La O La O Zr Zr Zr Zr Zr Zr Zr Zr Zr Zr Zr Zr Zr Zr Zr Zr Zr Zr Zr Zr Zr Zr Zr Zr Zr Zr Zr Zr Zr Zr Zr Zr Zr Zr Zr Zr Zr Zr Zr Zr Zr Zr Zr Zr Zr Zr Zr Zr Zr Zr Zr Zr Zr Zr Zr Zr Zr Zr Zr Zr Zr Zr Zr Zr Zr", "substrate_atoms": 135, "positions_from_the_learned_potential_A": [[-0.0, 2.26, 7.22], [1.96, 1.13, 7.84], [0.0, 0.01, 9.38], [-0.0, 2.26, 10.87], [1.96, 1.13, 11.55], [-0.0, 2.27, 13.31], [1.96, 1.13, 13.97], [0.0, 0.0, 15.46], [-0.0, 2.27, 16.95], [1.96, 1.13, 17.61], [0.01, 2.29, 19.45], [1.96, 1.13, 20.01], [0.03, 0.04, 21.8], [0.14, 2.35, 23.07], [2.4, 1.18, 24.38], [-1.96, 5.66, 7.22], [-0.0, 4.53, 7.84], [-1.96, 3.4, 9.38], [-1.96, 5.66, 10.87], [0.0, 4.53, 11.55], [-1.96, 5.66, 13.31], [-0.0, 4.53, 13.97], [-1.96, 3.4, 15.46], [-1.96, 5.66, 16.95], [-0.0, 4.53, 17.61], [-2.0, 5.64, 19.45], [-0.01, 4.57, 20.04], [9.8, 3.27, 21.74], [-2.03, 5.63, 22.91], [0.04, 4.71, 23.5], [-3.93, 9.06, 7.22], [-1.96, 7.92, 7.84], [-3.92, 6.8, 9.38], [-3.93, 9.06, 10.87], [-1.96, 7.93, 11.55], [-3.92, 9.06, 13.31], [-1.96, 7.93, 13.97], [-3.92, 6.8, 15.46], [-3.92, 9.06, 16.95], [-1.96, 7.93, 17.61], [-3.93, 9.06, 19.46], [-1.93, 7.92, 20.01], [7.66, 6.78, 21.73], [-3.9, 9.07, 23.01], [-1.96, 7.88, 23.57], [3.92, 2.26, 7.22], [5.88, 1.13, 7.84], [3.93, 0.01, 9.38], [3.92, 2.26, 10.87], [5.89, 1.13, 11.55], [3.92, 2.27, 13.31], [5.89, 1.13, 13.97], [-1.96, 10.2, 15.46], [3.92, 2.27, 16.95], [5.89, 1.13, 17.61], [3.93, 2.27, 19.43], [5.9, 1.15, 19.99], [3.9, 0.07, 21.66], [4.0, 2.25, 22.92], [5.95, 1.34, 24.33], [1.96, 5.66, 7.22], [3.92, 4.53, 7.84], [1.96, 3.4, 9.38], [1.96, 5.66, 10.87], [3.93, 4.53, 11.55], [1.96, 5.66, 13.31], [3.92, 4.53, 13.97], [1.96, 3.4, 15.46], [1.96, 5.66, 16.95], [3.92, 4.53, 17.61], [1.98, 5.65, 19.45], [3.93, 4.52, 19.99], [2.06, 3.31, 21.71], [2.12, 5.59, 23.03], [3.96, 4.28, 24.34], [-0.0, 9.06, 7.22], [1.96, 7.92, 7.84], [0.0, 6.8, 9.38], [-0.0, 9.06, 10.87], [1.96, 7.93, 11.55], [-0.0, 9.06, 13.31], [1.96, 7.93, 13.97], [-0.0, 6.8, 15.46], [-0.0, 9.06, 16.95], [1.96, 7.93, 17.61], [0.01, 9.1, 19.42], [1.91, 7.92, 20.03], [-0.1, 6.86, 21.38], [-0.06, 9.14, 22.98], [1.77, 7.85, 23.55], [7.85, 2.26, 7.22], [9.81, 1.13, 7.84], [7.85, 0.01, 9.38], [7.85, 2.26, 10.87], [9.81, 1.13, 11.55], [7.85, 2.27, 13.31], [9.81, 1.13, 13.97], [1.96, 10.2, 15.46], [7.85, 2.27, 16.95], [9.81, 1.13, 17.61], [7.87, 2.26, 19.42], [9.84, 1.13, 20.03], [7.92, 0.06, 21.74], [7.97, 2.22, 23.04], [9.43, 0.78, 24.65], [5.88, 5.66, 7.22], [7.85, 4.53, 7.84], [5.89, 3.4, 9.38], [5.88, 5.66, 10.87], [7.85, 4.53, 11.55], [5.89, 5.66, 13.31], [7.85, 4.53, 13.97], [5.89, 3.4, 15.46], [5.89, 5.66, 16.95], [7.85, 4.53, 17.61], [5.88, 5.66, 19.41], [7.82, 4.51, 19.99], [5.92, 3.37, 21.65], [5.89, 5.57, 22.99], [7.5, 4.23, 24.15], [3.92, 9.06, 7.22], [5.88, 7.92, 7.84], [3.93, 6.8, 9.38], [3.92, 9.06, 10.87], [5.89, 7.93, 11.55], [3.92, 9.06, 13.31], [5.89, 7.93, 13.97], [3.92, 6.8, 15.46], [3.92, 9.06, 16.95], [5.89, 7.93, 17.61], [3.91, 9.05, 19.47], [5.88, 7.92, 20.03], [4.05, 6.79, 21.74], [3.83, 8.97, 23.06], [5.99, 8.87, 24.69], [4.64, 0.47, 35.98], [-0.78, 8.84, 33.57], [4.65, 0.47, 30.97], [-0.64, 8.85, 28.3], [4.4, 0.55, 25.88], [2.38, 2.82, 35.98], [2.84, 0.99, 33.57], [2.39, 2.82, 30.97], [2.8, 1.04, 28.45], [2.5, 3.0, 25.84], [-4.41, 9.88, 35.98], [-3.95, 8.05, 33.57], [-4.41, 9.88, 30.97], [-3.84, 8.19, 28.31], [1.25, 0.13, 25.92], [0.11, 5.17, 35.98], [0.57, 3.35, 33.57], [0.12, 5.17, 30.97], [0.51, 3.31, 28.38], [-0.03, 4.98, 25.63], [-0.79, 2.03, 35.98], [11.44, 0.21, 33.57], [-0.78, 2.04, 30.97], [11.39, 0.23, 28.5], [10.58, 2.02, 26.02], [4.19, 9.09, 35.98], [4.65, 7.27, 33.57], [4.2, 9.09, 30.97], [4.69, 7.32, 28.49], [4.2, 9.14, 26.11], [-2.15, 7.52, 35.98], [-1.69, 5.7, 33.57], [-2.14, 7.53, 30.97], [-1.66, 5.74, 28.39], [-1.96, 7.57, 25.68], [8.72, 4.39, 35.98], [9.18, 2.56, 33.57], [8.72, 4.39, 30.97], [8.97, 2.55, 28.36], [8.63, 4.6, 25.91], [7.81, 1.25, 35.98], [2.39, 9.62, 33.57], [7.82, 1.25, 30.97], [2.37, 9.57, 28.49], [7.5, 0.74, 25.89], [1.02, 8.31, 35.98], [1.48, 6.48, 33.57], [1.03, 8.31, 30.97], [1.54, 6.35, 28.36], [1.44, 7.87, 25.68], [6.45, 6.74, 35.98], [6.91, 4.91, 33.57], [6.46, 6.74, 30.97], [6.8, 5.02, 28.33], [6.54, 7.13, 25.92], [5.55, 3.6, 35.98], [6.01, 1.78, 33.57], [5.55, 3.61, 30.97], [5.94, 1.77, 28.38], [5.75, 3.41, 25.68], [3.28, 5.96, 35.98], [3.74, 4.13, 33.57], [3.29, 5.96, 30.97], [3.8, 4.09, 28.43], [3.82, 5.82, 25.99]], "relaxed_positions_A": [[-0.0, 2.26, 7.22], [1.96, 1.13, 7.84], [0.0, 0.01, 9.38], [-0.0, 2.26, 10.87], [1.96, 1.13, 11.55], [0.0, 2.27, 13.31], [1.96, 1.13, 13.97], [0.0, 0.0, 15.46], [0.0, 2.27, 16.95], [1.96, 1.13, 17.61], [0.01, 2.28, 19.4], [1.96, 1.13, 20.06], [0.03, -0.0, 21.67], [0.12, 2.34, 23.12], [2.36, 1.11, 24.34], [-1.96, 5.66, 7.22], [-0.0, 4.53, 7.84], [-1.96, 3.4, 9.38], [-1.96, 5.66, 10.87], [0.0, 4.53, 11.55], [-1.96, 5.66, 13.31], [0.0, 4.53, 13.97], [-1.96, 3.4, 15.46], [-1.96, 5.66, 16.95], [0.0, 4.53, 17.61], [-2.02, 5.63, 19.4], [-0.01, 4.58, 20.09], [9.76, 3.26, 21.66], [-2.09, 5.61, 22.9], [0.03, 4.78, 23.4], [-3.93, 9.06, 7.22], [-1.96, 7.92, 7.84], [-3.92, 6.8, 9.38], [-3.93, 9.06, 10.87], [-1.96, 7.93, 11.55], [-3.92, 9.06, 13.31], [-1.96, 7.93, 13.97], [-3.92, 6.8, 15.46], [-3.92, 9.06, 16.95], [-1.96, 7.93, 17.61], [-3.92, 9.06, 19.41], [-1.92, 7.91, 20.06], [7.63, 6.81, 21.66], [-3.88, 9.06, 23.06], [-1.89, 7.89, 23.44], [3.92, 2.26, 7.22], [5.88, 1.13, 7.84], [3.93, 0.01, 9.38], [3.92, 2.26, 10.87], [5.89, 1.13, 11.55], [3.92, 2.27, 13.31], [5.89, 1.13, 13.97], [-1.96, 10.2, 15.46], [3.92, 2.27, 16.95], [5.89, 1.13, 17.61], [3.94, 2.27, 19.37], [5.9, 1.17, 20.03], [3.92, 0.12, 21.6], [3.99, 2.27, 22.99], [5.93, 1.42, 24.34], [1.96, 5.66, 7.22], [3.92, 4.53, 7.84], [1.96, 3.4, 9.38], [1.96, 5.66, 10.87], [3.93, 4.53, 11.55], [1.96, 5.66, 13.31], [3.92, 4.53, 13.97], [1.96, 3.4, 15.46], [1.96, 5.66, 16.95], [3.92, 4.53, 17.61], [1.99, 5.65, 19.42], [3.95, 4.51, 20.03], [2.07, 3.27, 21.63], [2.18, 5.53, 23.01], [4.04, 4.3, 24.38], [-0.0, 9.06, 7.22], [1.96, 7.92, 7.84], [0.0, 6.8, 9.38], [-0.0, 9.06, 10.87], [1.96, 7.93, 11.55], [0.0, 9.06, 13.31], [1.96, 7.93, 13.97], [0.0, 6.8, 15.46], [0.0, 9.06, 16.95], [1.96, 7.93, 17.61], [0.01, 9.11, 19.39], [1.9, 7.9, 20.08], [-0.06, 6.81, 21.18], [-0.04, 9.24, 23.0], [1.72, 7.78, 23.39], [7.85, 2.26, 7.22], [9.81, 1.13, 7.84], [7.85, 0.01, 9.38], [7.85, 2.26, 10.87], [9.81, 1.13, 11.55], [7.85, 2.27, 13.31], [9.81, 1.13, 13.97], [1.96, 10.2, 15.46], [7.85, 2.27, 16.95], [9.81, 1.13, 17.61], [7.86, 2.27, 19.38], [9.84, 1.13, 20.07], [7.9, 0.1, 21.66], [8.04, 2.19, 23.13], [9.69, 0.82, 24.53], [5.88, 5.66, 7.22], [7.85, 4.53, 7.84], [5.89, 3.4, 9.38], [5.88, 5.66, 10.87], [7.85, 4.53, 11.55], [5.89, 5.66, 13.31], [7.85, 4.53, 13.97], [5.89, 3.4, 15.46], [5.89, 5.66, 16.95], [7.85, 4.53, 17.61], [5.89, 5.66, 19.36], [7.8, 4.51, 20.03], [5.86, 3.43, 21.57], [5.89, 5.61, 23.05], [7.44, 4.2, 24.12], [3.92, 9.06, 7.22], [5.88, 7.92, 7.84], [3.93, 6.8, 9.38], [3.92, 9.06, 10.87], [5.89, 7.93, 11.55], [3.92, 9.06, 13.31], [5.89, 7.93, 13.97], [3.92, 6.8, 15.46], [3.92, 9.06, 16.95], [5.89, 7.93, 17.61], [3.9, 9.05, 19.42], [5.88, 7.93, 20.06], [4.11, 6.79, 21.68], [3.8, 9.01, 23.04], [5.98, 8.86, 24.66], [4.63, 0.45, 35.94], [-0.79, 8.82, 33.53], [4.64, 0.45, 30.93], [-0.65, 8.8, 28.28], [4.38, 0.54, 25.92], [2.37, 2.8, 35.94], [2.83, 0.97, 33.53], [2.38, 2.8, 30.93], [2.75, 1.05, 28.45], [2.44, 3.03, 25.82], [-4.42, 9.86, 35.94], [-3.96, 8.03, 33.53], [-4.41, 9.86, 30.93], [-3.78, 8.17, 28.28], [1.26, 0.11, 25.94], [0.11, 5.15, 35.94], [0.57, 3.33, 33.53], [0.11, 5.15, 30.93], [0.53, 3.35, 28.35], [-0.02, 5.01, 25.57], [-0.8, 2.02, 35.94], [11.43, 0.19, 33.53], [-0.79, 2.02, 30.93], [11.37, 0.19, 28.47], [10.64, 2.03, 26.03], [4.18, 9.07, 35.94], [4.64, 7.25, 33.53], [4.19, 9.08, 30.93], [4.71, 7.36, 28.47], [4.18, 9.14, 26.01], [-2.16, 7.5, 35.94], [-1.7, 5.68, 33.53], [-2.15, 7.51, 30.93], [-1.67, 5.7, 28.38], [-1.97, 7.51, 25.66], [8.71, 4.37, 35.94], [9.17, 2.54, 33.53], [8.72, 4.37, 30.93], [8.95, 2.54, 28.33], [8.64, 4.58, 25.88], [7.8, 1.23, 35.94], [2.38, 9.6, 33.53], [7.81, 1.23, 30.93], [2.36, 9.56, 28.46], [7.45, 0.7, 25.88], [1.01, 8.29, 35.94], [1.47, 6.46, 33.53], [1.02, 8.29, 30.93], [1.51, 6.36, 28.34], [1.45, 7.91, 25.58], [6.44, 6.72, 35.94], [6.91, 4.89, 33.53], [6.45, 6.72, 30.93], [6.82, 5.01, 28.29], [6.52, 7.11, 25.96], [5.54, 3.58, 35.94], [6.0, 1.76, 33.53], [5.55, 3.59, 30.93], [5.97, 1.78, 28.37], [5.77, 3.4, 25.69], [3.28, 5.94, 35.94], [3.74, 4.11, 33.53], [3.28, 5.94, 30.93], [3.8, 4.05, 28.39], [3.76, 5.82, 26.03]], "largest_force_eV_per_A": 0.033}, "notes_on_the_results": {"warnings": ["The joined cell has rearranged, moving an atom of O in La₂O₃ by 1.3 Å, and another search could end elsewhere."]}, "run_times": ["structure search with the learned potential PET-MAD and D3 (200 atoms): 345 s on 16 vCPUs (AMD EPYC).", "r²SCAN+rVV10 potentials and edges of a bulk crystal in our DFT code (5 atoms): 6 s on 16 vCPUs (AMD EPYC).", "HSE06 band edges of a bulk crystal in our DFT code (5 atoms): 7 s on 16 vCPUs (AMD EPYC).", "r²SCAN+rVV10 relaxation of a slab in our DFT code, 2 runs (135 to 200 atoms): 92 to 1,422 s each on 16 vCPUs (Intel Xeon).", "r²SCAN+rVV10 single point of a slab in our DFT code (200 atoms): 625 s on 60 vCPUs (Intel Xeon).", "r²SCAN+rVV10 single point of a slab in our DFT code (135 atoms): 89 s on 16 vCPUs (AMD EPYC).", "r²SCAN+rVV10 relaxation of a slab in our DFT code (65 atoms): 163 s on 16 vCPUs (AMD EPYC).", "r²SCAN+rVV10 single point of a slab in our DFT code (65 atoms): 348 s on 16 vCPUs (AMD EPYC)."]}